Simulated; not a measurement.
{"formula": "Na3EuI6", "space_group": "C2", "property": "magnetic ground state among collinear orders", "method": {"name": "r²SCAN+rVV10", "program": "dft", "known_error": "On compounds whose moments are Eu's in our tests, it told rightly whether a magnet has a net moment or is an antiferromagnet in 40 of 65, gave a net moment to 25 of the 51 antiferromagnets, and gave moments to all 6 that have no magnetic order. Its competing phases and elements may have used any of our builds. Put on one zero, their energies agreed within 0.13 meV per atom in nine of ten, but about one magnetic run in fifty ended in another state."}, "notes": ["The moments are spins alone, and a site's is that within a sphere whose radius is about 0.4 of its atom's shortest bond.", "A label such as I1 counts that element's sites, in the structure's order.", "The values with spin–orbit coupling rest on a further run, with no atom moved and the spins started along c. All the others leave it out.", "r²SCAN can make the volume of a compound of divalent Eu 5% too small.", "r²SCAN puts europium's filled 4f states too high, so the real gap may be much wider than r²SCAN's."], "caution": "Some of these results are doubtful; see the notes after them.", "values": {"magnetic_order": "antiferromagnetic", "kind_of_order_is_decided_in_this_method": true, "net_moment_μB_per_formula_unit": 0.0, "site_moments_μB": {"Eu": [6.45, -6.45], "I1": [0.05, -0.05], "I2": [0.06, -0.06], "I3": [0.04, -0.04]}, "with_spin_orbit": {"sizes_of_spin_moments_μB": {"Eu": 6.45}}, "without_it_on_the_same_k_points": {"sizes_of_spin_moments_μB": {"Eu": 6.45}}, "list_of_orders": [{"order": "the ground state's order (spins opposed in all of the Eu–Eu pairs at 7.56 Å and none at 7.86 Å)", "energy_meV_per_magnetic_atom": -5.7}, {"order": "spins opposed in all of the Eu–Eu pairs at 7.56 Å and all at 7.86 Å", "energy_meV_per_magnetic_atom": -5.6}, {"order": "spins opposed in all of the Eu–Eu pairs at 7.56 Å and half at 7.86 Å", "energy_meV_per_magnetic_atom": -4.8}, {"order": "parallel spins", "energy_meV_per_magnetic_atom": 0}]}, "structure": {"cell": {"a": 7.886, "b": 13.632, "c": 7.529, "beta": 110.51}, "sites": [["Na", "2a", 0, 0, 0], ["Na", "2a", 0, 0.3352, 0], ["Na", "2b", 0, 0.8356, 0.5], ["Eu", "2a", 0, 0.6657, 0], ["I", "4c", 0.2472, 0.8303, 0.2494], ["I", "4c", 0.2453, 0.6675, 0.7529], ["I", "4c", 0.2483, 0.5036, 0.2516]], "relaxed_in": "r²SCAN+rVV10", "starting_structure": "a guess, made by putting other elements into another crystal's structure, and relaxing or resizing it with learned potentials"}, "ground_state": {"method": "r²SCAN+rVV10", "program": "dft", "energy_above_hull_meV_per_atom": 45}, "notes_on_the_results": {"notes": ["By their coarse meshes of k-points, the list's energies can be several meV off.", "Spins are opposed in all of the Eu–Eu pairs at 7.53 Å and in none at 7.88 Å. The spins form alternating (001) layers, 7.1 Å apart. With its spins parallel, the net moment is 6.00 μB per formula unit, which counts the spin outside the spheres too.", "This is the lowest state found from six collinear starts. The list's distances and energies, per Eu, are from rougher runs with fewer k-points, on the structure relaxed from parallel spins. With the two compared states relaxed and with the full k-points, this state lies 6.7 meV per Eu below parallel spins. The list leaves out further states, from +1.7 up."]}}